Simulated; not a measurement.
{"formula": "RbOs2O8", "space_group": "P-1", "property": "band gap", "method": {"name": "HSE06, without phonons or spin–orbit coupling", "program": "dft", "known_error": "In our tests HSE06 and r²SCAN disagreed on which magnets are half-metals, as on Co₂MnSi and Co₂FeSi, and we have no test of one spin's gap against measurement."}, "notes": ["HSE06 exaggerates a metal's splitting of the spins, and can make a half-metal of one that really has no such gap, or no moments.", "The calculation keeps the crystal's symmetry, so it could miss a gap that needs orbitals or charges to order, or atoms to pair.", "Spin–orbit coupling, which is left out, can open a gap in a partly filled 4d or 5d shell.", "An atomic sphere holds only a third to three quarters of a 4d or 5d ion's spin.", "The remaining notes are on the crystal's structure and ground state.", "Without a U, r²SCAN+rVV10 can turn an insulating oxide or halide with moments into a metal.", "r²SCAN+rVV10 can give a metal moments that are too large, or that the real one lacks, and can choose the wrong order."], "caution": "The crystal's structure or ground state is in some doubt; see the notes after the results.", "values": {"band_gap_eV": 0.0, "gap_of_one_spin_eV": 4.52, "sizes_of_the_largest_moments_within_atomic_spheres_μB": {"Os": 0.17}}, "structure": {"cell": {"a": 4.86, "b": 5.706, "c": 7.291, "alpha": 111.34, "beta": 106.68, "gamma": 91.58}, "sites": [["Rb", "1a", 0, 0, 0], ["Os", "2i", 0.4318, 0.3346, 0.6909], ["O", "2i", 0.199, 0.666, 0.247], ["O", "2i", 0.2717, 0.2951, 0.4364], ["O", "2i", 0.2942, 0.073, 0.7175], ["O", "2i", 0.3751, 0.6234, 0.8516]], "relaxed_in": "r²SCAN+rVV10", "starting_structure": "a guess, made by putting other elements into another crystal's structure, and relaxing or resizing it with learned potentials"}, "ground_state": {"method": "r²SCAN+rVV10", "program": "dft", "energy_above_hull_meV_per_atom": 4, "band_gap_eV": 0.0, "band_gap_with_spin_orbit_eV": 0.0, "magnetic_order": "ferromagnetic", "kind_of_order_is_decided_in_this_method": false}, "notes_on_the_results": {"notes": ["It is a half-metal in HSE06: the minority spin has a gap of 4.52 eV, with the Fermi level about 3.8 eV above the gap's lower edge.", "In r²SCAN+rVV10 it is a half-metal too.", "The remaining notes are on the crystal's structure and ground state.", "The crystal's relaxation began in space group P1 with 11 atoms in the primitive cell, and ended within 0.03 Å of the higher symmetry of space group P-1.", "The crystal's strongest bonds, judged by their lengths, formed layers before its relaxation, and now form a three-dimensional network.", "An estimate puts this formula's other structure higher. It rests on a stored DFT result in the DFT code's r²SCAN, shifted by a fit to the scale of the DFT code's r²SCAN+rVV10. Only the shift depends on a structure that a learned potential relaxed.", "The magnetic order is undecided, since the lowest states are too close to rank with confidence."]}, "run_times": {"this_property": ["HSE06 single point with band energies, 2 runs (11 atoms, 96 k-points, bands at 10 k-points, spin-polarised): 69 s to 1.8 min each on 16 vCPUs (Intel Xeon).", "PBEsol+U single point, 2 runs (11 atoms, 18 k-points, spin-polarised): 5 s each on 4 vCPUs (Intel Xeon).", "PBEsol+U search for the lowest filling of the orbitals (11 atoms, 18 k-points, spin-polarised, light settings): 53 s on 4 vCPUs (Intel Xeon).", "Together these used 51 vCPU-minutes."]}}